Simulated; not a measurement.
{"formula": "FePd6Pt2", "space_group": "P4_2/mnm", "property": "magnetocrystalline anisotropy and orbital moments", "method": {"name": "r²SCAN with spin–orbit coupling, in the projected form, by second variation, summed by tetrahedra, without the spins' canting", "program": "dft", "known_error": "On 20 ferromagnetic metals in our tests, given their measured structures and orders, it had the measured easy direction for 16 and the anisotropy constant within a factor of two for 10, but another order can reverse its sign. r²SCAN has no unique form for spins that can tilt. On 60 random magnets with small cells, in the DFT code but with smearing, older PAW data and coarser k-meshes, the spin–orbit part in its multicollinear form, which we trust less, differed from the projected form's by a median of 21%, and had the other sign for 6."}, "notes": ["With so heavy an element, second variation can be a third off a self-consistent result.", "The anisotropy is for 0 K, and includes the dipolar energy. We haven't tested the orbital moments against measurements.", "An element's sites are numbered as they come in the structure.", "The remaining notes are on the crystal's structure and ground state.", "r²SCAN can give a metal moments that are too large, or that the real one lacks, and can choose the wrong order."], "values": {"anisotropy_constant_MJ_per_m3": -1.07, "anisotropy_energy_meV_per_magnetic_atom": -0.89, "easy_plane_at_right_angles_to": "c", "direction_is_clear_of_the_k_point_error": true, "field_that_turns_it_out_of_the_plane_T": 4.9, "spin_magnetisation_T": 0.56, "orbital_moments_μB": {"spins along c": {"Fe": 0.073, "Pd1": -0.003, "Pd2": 0.028, "Pt": 0.153}, "spins along a": {"Fe": 0.08, "Pd1": 0.018, "Pd2": 0.026, "Pt": 0.135}}}, "structure": {"cell": {"a": 8.276, "c": 3.88}, "sites": [["Fe", "2a", 0, 0, 0], ["Pd", "4f", 0.3341, 0.3341, 0], ["Pd", "8i", 0.0018, 0.6705, 0], ["Pt", "4g", 0.34, 0.66, 0]], "relaxed_in": "r²SCAN", "starting_structure": "a guess, made by putting other elements into another crystal's structure, and relaxing or resizing it with learned potentials"}, "ground_state": {"method": "r²SCAN", "program": "dft", "energy_above_hull_meV_per_atom": 0, "magnetic_order": "ferromagnetic"}, "notes_on_the_results": {"notes": ["Spin–orbit coupling is added to the collinear state by second variation. In r²SCAN the spin moments within atomic spheres are Fe 3.58, Pd1 0.34, Pd2 0.36, Pt 0.44 μB. The magnetic atoms are taken to be those of Fe.", "The spins lie in the plane at right angles to c. Along c they cost 0.89 meV per magnetic atom more, so K = −1.07 MJ/m³, to within about 0.09 from the k-points and how they are summed.", "In meV per magnetic atom, the energy along a less that along c is made of −0.94 from spin–orbit coupling in second variation with smearing, +0.03 from removing the smearing and +0.02 from the dipolar fields between the atoms (without a sample's shape). Half the change in each element's spin–orbit energy is Fe −0.42, Pd −0.13, Pt −0.23. That splits what two elements cause together equally between them, and would add up to the first part if second order were exact.", "Orbital moments are means over a site's atoms, projected on orthogonalised (Löwdin) atomic orbitals, in second variation, and positive where parallel to the atom's spin.", "As a magnet it has no easy axis, and so no magnetic hardness.", "The dipolar part is summed over the spin density of the run without spin–orbit coupling. It leaves out each atom's field on itself, taking an atom to be all the points that lie nearest to it.", "In its projected form, r²SCAN sees the spin density only along the direction that is being tested, so a tilt of the spins away from that direction has no exchange field. Symmetry lets the spins cant when they lie along some of these directions. The projected form leaves out the energy of that canting, which can exceed the whole anisotropy, and reverse its sign.", "The finest k-mesh has 6,750 points. The directions' energies are summed on it by tetrahedra, which have no smearing but converge more slowly with the k-mesh. The density, the spin and orbital moments and the elements' shares have a Gaussian smearing of 0.1 eV. The PAW data and the cutoff, of 627 eV, are the defaults of the DFT code."]}, "run_times": {"this_property": ["r²SCAN single point (18 atoms, 250 k-points, spin-polarised): 79 s on 8 vCPUs (Intel Xeon).", "NumPy and SciPy, dipolar sum over the spin density: 14 s on 8 vCPUs (Intel Xeon).", "r²SCAN single point with force-theorem magnetic anisotropy, continued from the converged state, 2 runs (18 atoms, 250 k-points, spin-polarised): 11 min (2,000-point k-mesh for the non-self-consistent bands) and 23 min (6,750-point k-mesh for the non-self-consistent bands) on 8 vCPUs (Intel Xeon).", "Together these used 4.7 vCPU-hours."]}}